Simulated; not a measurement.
{"formula": "Pb4Zr2Ta2O13", "space_group": "P1", "property": "dielectric response", "method": {"name": "r²SCAN perturbation theory, at 0 K", "program": "dft"}, "notes": ["r²SCAN can greatly overstate the polar distortion of a salt of Pb or Bi, and the frequencies and the static permittivity may then be well off.", "The indices and the reflectance, at normal incidence, hold well below the gap and above the vibrations, and the polarisability is by Clausius and Mossotti's relation. A single permittivity is a mean over directions, and the single index and the reflectance follow from the mean electronic permittivity. The principal indices are listed lowest first, and the birefringence is their spread.", "Tensors have x along a and y in the plane of a and b, and a Born tensor is that of the atom at its site's listed position, with a row for each direction of the field. An element's sites are numbered in the structure's order.", "The listed frequencies are harmonic, at Γ and transverse, with each degenerate set given once. Stability away from Γ wasn't calculated.", "The remaining notes are on the crystal's structure and ground state.", "The gap in r²SCAN is typically 20 to 30% too narrow, by our tests.", "With spin–orbit coupling a gap in r²SCAN is usually too narrow, so it needn't be nearer the real one than the gap without."], "caution": "Some of these results are doubtful; see the notes after them.", "values": {"static_permittivity": null, "electronic_permittivity": 5.48, "ionic_permittivity": null, "refractive_index": 2.34, "principal_refractive_indices": [2.326, 2.331, 2.367], "birefringence": 0.04, "reflectance_below_the_gap": 0.161, "electronic_polarisability_Å3_per_formula_unit": 44.6, "static_permittivity_tensor": null, "electronic_permittivity_tensor": [[5.41, 0, -0.01], [0, 5.49, 0.08], [-0.01, 0.08, 5.55]], "born_charges_e": [{"site": "Pb1", "mean": 3.18, "tensor": [[3.39, -0.23, -0.08], [-0.11, 2.83, -0.29], [-0.01, -0.31, 3.31]]}, {"site": "Pb2", "mean": 3.22, "tensor": [[3.25, 0.36, -0.27], [0.47, 3.1, 0.34], [-0.34, 0.35, 3.31]]}, {"site": "Pb3", "mean": 3.19, "tensor": [[2.74, -0.32, 0.22], [-0.22, 3.36, 0.13], [0.15, 0.13, 3.46]]}, {"site": "Pb4", "mean": 3.17, "tensor": [[3.39, -0.01, 0.23], [-0.04, 3.45, -0.09], [0.09, -0.08, 2.69]]}, {"site": "Zr1", "mean": 6.04, "tensor": [[6.13, -0.03, -0.01], [-0.01, 5.82, -0.43], [-0.07, 0, 6.17]]}, {"site": "Zr2", "mean": 6.05, "tensor": [[6.14, 0.02, 0.01], [0.06, 6.27, 0.16], [-0.01, -0.29, 5.75]]}, {"site": "Ta1", "mean": 7.54, "tensor": [[7.45, 0.41, -0.3], [-0.03, 7.44, 0.4], [0.01, 0.39, 7.73]]}, {"site": "Ta2", "mean": 7.61, "tensor": [[7.42, -0.48, 0.3], [-0.02, 7.62, 0.25], [-0.01, 0.29, 7.79]]}, {"site": "O1", "mean": -3.09, "tensor": [[-2.46, 1.09, -0.1], [1.25, -4.44, -0.66], [-0.16, -0.56, -2.36]]}, {"site": "O2", "mean": -3.11, "tensor": [[-3.06, 0.34, -0.52], [0.26, -2.01, 0.64], [-0.37, 0.8, -4.25]]}, {"site": "O3", "mean": -3.17, "tensor": [[-5.51, -0.36, 0.26], [-0.21, -2.09, 0.3], [0.16, 0.3, -1.9]]}, {"site": "O4", "mean": -2.76, "tensor": [[-2.64, 0.15, -0.08], [-0.05, -2.8, -0.08], [0.07, -0.09, -2.86]]}, {"site": "O5", "mean": -3.13, "tensor": [[-2.52, -0.97, 0.15], [-1.17, -4.41, -0.64], [0.23, -0.57, -2.46]]}, {"site": "O6", "mean": -3.04, "tensor": [[-2.14, 0.44, -0.32], [0.44, -3.24, -0.65], [-0.3, -0.62, -3.73]]}, {"site": "O7", "mean": -3.11, "tensor": [[-3.02, -0.3, 0.55], [-0.27, -2.06, 0.69], [0.39, 0.86, -4.24]]}, {"site": "O8", "mean": -3.14, "tensor": [[-2.55, -0.46, 0.93], [-0.6, -2.2, 0.29], [1.09, 0.2, -4.66]]}, {"site": "O9", "mean": -3.11, "tensor": [[-3.02, -0.62, 0.09], [-0.47, -4.59, -0.02], [0.12, -0.18, -1.71]]}, {"site": "O10", "mean": -3.15, "tensor": [[-5.39, 0.41, -0.28], [0.25, -2.13, 0.26], [-0.16, 0.26, -1.92]]}, {"site": "O11", "mean": -3.09, "tensor": [[-2.46, 0.45, -0.98], [0.57, -2.23, 0.2], [-1.12, 0.11, -4.58]]}, {"site": "O12", "mean": -3.02, "tensor": [[-2.08, -0.5, 0.33], [-0.56, -3.24, -0.74], [0.35, -0.78, -3.73]]}, {"site": "O13", "mean": -3.11, "tensor": [[-3.07, 0.6, -0.14], [0.45, -4.44, -0.05], [-0.11, -0.21, -1.81]]}], "infrared_active_frequencies_cm-1": [9, 19, 31, 50, 62, 62, 65, 67, 74, 81, 88, 100, 100, 108, 125, 128, 133, 153, 155, 164, 179, 190, 205, 213, 227, 246, 261, 265, 267, 268, 274, 283, 297, 300, 308, 316, 327, 329, 338, 341, 345, 350, 354, 364, 436, 437, 452, 476, 487, 494, 513, 519, 544, 576, 584, 608, 627, 780, 817, 861], "permittivity_that_each_adds": null, "other_optical_frequencies_cm-1": [], "highest_polar_longitudinal_frequency_cm-1": 863}, "structure": {"cell": {"a": 7.605, "b": 7.61, "c": 7.609, "alpha": 90.02, "beta": 119.96, "gamma": 119.99}, "sites": [["Pb", "1a", 0, 0, 0], ["Pb", "1a", -0.0403, 0.48, 0.0283], ["Pb", "1a", 0.4498, 0.5188, -0.0183], ["Pb", "1a", 0.502, 0.5006, 0.5016], ["Zr", "1a", -0.0349, 0.4975, 0.5009], ["Zr", "1a", 0.4647, 0.9978, 0.0011], ["Ta", "1a", -0.0302, 1.0023, 0.4966], ["Ta", "1a", 0.4717, 0.9953, 0.5045], ["O", "1a", 0.0964, 0.3035, 0.5743], ["O", "1a", 0.1915, 0.0538, 0.8155], ["O", "1a", 0.2107, 0.0564, 0.4413], ["O", "1a", 0.2268, 0.3699, 0.1323], ["O", "1a", 0.218, 0.6873, 0.424], ["O", "1a", 0.2295, 0.6672, 0.8309], ["O", "1a", 0.3264, 0.9451, 0.1889], ["O", "1a", 0.6009, 0.0706, 0.8088], ["O", "1a", 0.6888, 0.3074, 0.5497], ["O", "1a", 0.7112, 0.9386, 0.5596], ["O", "1a", 0.7164, 0.9237, 0.195], ["O", "1a", 0.7357, 0.32, 0.1783], ["O", "1a", 0.8217, 0.6832, 0.4454]], "relaxed_in": "r²SCAN", "starting_structure": "a guess, made by putting other elements into another crystal's structure, and relaxing or resizing it with learned potentials"}, "ground_state": {"method": "r²SCAN", "program": "dft", "energy_above_hull_meV_per_atom": 0, "magnetic_order": "none"}, "notes_on_the_results": {"notes": ["The static permittivity is too unsure to count as a result. A polar vibration, at 9 cm⁻¹, is too near zero to tell whether the crystal would distort, since for such a vibration a real frequency under 20 cm⁻¹ can't be told from an imaginary one. As calculated, the static permittivity would be principal values of 38.2, 57.9 and 1447, with a mean of 514. The polar vibrations' mean frequency, weighted by what each adds and taken over inverse squares, is only roughly 10 cm⁻¹.", "The lowest optical vibration's kinetic energy is 71% Pb and 18% O, and the highest one's 100% O.", "The remaining notes are on the crystal's structure and ground state.", "The crystal's relaxation moved far from the starting structure.", "The crystal's structure is within 0.1 Å of space group Cm."], "on_the_method": {"known_error": "In our tests of r²SCAN on salts of Pb or Bi, without spin–orbit coupling, no electronic permittivity under 10 was compared with a measurement."}}, "run_times": {"this_property": ["r²SCAN DFPT Γ-point phonons, permittivity and Born charges with their ground state (21 atoms, 48 k-points, 288-point k-mesh for the field's response in a reduced basis): 44 min on 16 vCPUs (AMD EPYC)."]}}